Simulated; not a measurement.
{"series": "The (101) films of CuAl2 (θ phase) with both faces ending in Al that, as cut, lies 0.34 Å above the next layer, of Cu, with N on the upper face", "what_changes": "the thickness", "about": "These values are gathered from the members' own records, and the series may have further members that aren't given here. A pair of members is compared in the methods that have both. The methods disagree on it if two put it in opposite orders, each by more than any stated margin, and it's otherwise too close to tell if one is within that margin. Signs are counted likewise. A percentage is null where the mean size is within the margin. Agreement between methods doesn't show that they're right.", "quantities": [{"quantity": "the ballistic conductance per area along [1-1-1], in 1/(fΩ m²)", "methods_and_checks": ["Plane-wave DFT in VASP, for perfect, free-standing cuts through the crystal, relaxed in r²SCAN, and scaled to each other method's lattice. The cover has one atom in each repeat of the bare film, or 4.3 per nm². It's perfectly ordered, so it changes the bands but scatters nothing. Its atoms lie 4.9 Å apart, in rows that are 4.7 Å apart and run at 0° to [1-1-1] and 52° to [010]. Sizes are nominal. The ballistic conductance counts the open channels at 300 K, and isn't a resistivity. It hasn't been checked against measurements."], "members": [{"member": "0.75 nm, of Al8Cu4N", "note": "An atom moved by 1.3 Å from the bare film, so this has partly rebuilt itself, and may no longer have the named faces or the crystal's packing.", "r²SCAN": 0.424, "PBEsol": 0.433, "RPBE": 0.425}, {"member": "1.12 nm, of Al12Cu6N", "note": "An atom moved by 0.6 Å from the bare film, so this has partly rebuilt itself, and may no longer have the named faces or the crystal's packing. Of the bare film. An atom moved by 0.6 Å from the ideal cut, so this has partly rebuilt itself, and may no longer have the named faces or the crystal's packing.", "r²SCAN": 0.424, "PBEsol": 0.436, "RPBE": 0.43}], "agreement": {"margin": 0.03, "all methods": {"on_each_member's_sign": {"agree": 2, "disagree": 0}, "on_each_pair's_order": {"agree": 0, "disagree": 0, "too_close_to_tell": 1}}, "PBEsol against r²SCAN": {"on_each_member's_sign": {"agree": 2, "disagree": 0}, "on_each_pair's_order": {"agree": 0, "disagree": 0, "too_close_to_tell": 1}, "mean_difference": 0.0105, "mean_absolute_difference_as_percent_of_the_mean_size": 2.5, "mean_absolute_difference_in_changes_between_members_as_percent_of_their_mean_size": null}, "RPBE against r²SCAN": {"on_each_member's_sign": {"agree": 2, "disagree": 0}, "on_each_pair's_order": {"agree": 0, "disagree": 0, "too_close_to_tell": 1}, "mean_difference": 0.0035, "mean_absolute_difference_as_percent_of_the_mean_size": 0.8, "mean_absolute_difference_in_changes_between_members_as_percent_of_their_mean_size": null}}}, {"quantity": "the ballistic conductance per area along [010], in 1/(fΩ m²)", "methods_and_checks": ["Plane-wave DFT in VASP, for perfect, free-standing cuts through the crystal, relaxed in r²SCAN, and scaled to each other method's lattice. The cover has one atom in each repeat of the bare film, or 4.3 per nm². It's perfectly ordered, so it changes the bands but scatters nothing. Its atoms lie 4.9 Å apart, in rows that are 4.7 Å apart and run at 0° to [1-1-1] and 52° to [010]. Sizes are nominal. The ballistic conductance counts the open channels at 300 K, and isn't a resistivity. It hasn't been checked against measurements."], "members": [{"member": "0.75 nm, of Al8Cu4N", "note": "An atom moved by 1.3 Å from the bare film, so this has partly rebuilt itself, and may no longer have the named faces or the crystal's packing.", "r²SCAN": 0.433, "PBEsol": 0.441, "RPBE": 0.426}, {"member": "1.12 nm, of Al12Cu6N", "note": "An atom moved by 0.6 Å from the bare film, so this has partly rebuilt itself, and may no longer have the named faces or the crystal's packing. Of the bare film. An atom moved by 0.6 Å from the ideal cut, so this has partly rebuilt itself, and may no longer have the named faces or the crystal's packing.", "r²SCAN": 0.443, "PBEsol": 0.464, "RPBE": 0.462}], "agreement": {"margin": 0.03, "all methods": {"on_each_member's_sign": {"agree": 2, "disagree": 0}, "on_each_pair's_order": {"agree": 0, "disagree": 0, "too_close_to_tell": 1}}, "PBEsol against r²SCAN": {"on_each_member's_sign": {"agree": 2, "disagree": 0}, "on_each_pair's_order": {"agree": 0, "disagree": 0, "too_close_to_tell": 1}, "mean_difference": 0.0145, "mean_absolute_difference_as_percent_of_the_mean_size": 3.3, "mean_absolute_difference_in_changes_between_members_as_percent_of_their_mean_size": null}, "RPBE against r²SCAN": {"on_each_member's_sign": {"agree": 2, "disagree": 0}, "on_each_pair's_order": {"agree": 0, "disagree": 0, "too_close_to_tell": 1}, "mean_difference": 0.006, "mean_absolute_difference_as_percent_of_the_mean_size": 3.0, "mean_absolute_difference_in_changes_between_members_as_percent_of_their_mean_size": null}}}, {"quantity": "the adsorption energy over half a molecule, in eV", "methods_and_checks": ["Plane-wave DFT in VASP, for perfect, free-standing cuts through the crystal, relaxed in r²SCAN, and scaled to each other method's lattice. The cover has one atom in each repeat of the bare film, or 4.3 per nm². It's perfectly ordered, so it changes the bands but scatters nothing. Its atoms lie 4.9 Å apart, in rows that are 4.7 Å apart and run at 0° to [1-1-1] and 52° to [010]. Sizes are nominal. The ballistic conductance counts the open channels at 300 K, and isn't a resistivity. It hasn't been checked against measurements."], "members": [{"member": "0.75 nm, of Al8Cu4N", "note": "An atom moved by 1.3 Å from the bare film, so this has partly rebuilt itself, and may no longer have the named faces or the crystal's packing.", "r²SCAN": -0.84, "PBEsol": -0.69, "RPBE": -0.28}, {"member": "1.12 nm, of Al12Cu6N", "note": "An atom moved by 0.6 Å from the bare film, so this has partly rebuilt itself, and may no longer have the named faces or the crystal's packing. Of the bare film. An atom moved by 0.6 Å from the ideal cut, so this has partly rebuilt itself, and may no longer have the named faces or the crystal's packing.", "r²SCAN": -0.87, "PBEsol": -0.86, "RPBE": -0.44}], "agreement": {"margin": 0.03, "all methods": {"on_each_member's_sign": {"agree": 2, "disagree": 0}, "on_each_pair's_order": {"agree": 0, "disagree": 0, "too_close_to_tell": 1}}, "PBEsol against r²SCAN": {"on_each_member's_sign": {"agree": 2, "disagree": 0}, "on_each_pair's_order": {"agree": 0, "disagree": 0, "too_close_to_tell": 1}, "mean_difference": 0.08, "mean_absolute_difference_as_percent_of_the_mean_size": 9.4, "mean_absolute_difference_in_changes_between_members_as_percent_of_their_mean_size": 466.7}, "RPBE against r²SCAN": {"on_each_member's_sign": {"agree": 2, "disagree": 0}, "on_each_pair's_order": {"agree": 0, "disagree": 0, "too_close_to_tell": 1}, "mean_difference": 0.495, "mean_absolute_difference_as_percent_of_the_mean_size": 57.9, "mean_absolute_difference_in_changes_between_members_as_percent_of_their_mean_size": 433.3}}}]}